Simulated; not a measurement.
{"material": "I4/mcm W₅Si₃(101) on C2/c Ta₂O₅(100)", "family": "metals on semiconductors and insulators", "design": {"substrate": "Ta2O5", "film": "W5Si3", "fit": 1}, "method": "One abrupt interface between two stoichiometric slabs in vacuum, at 0 K, with the film strained to the substrate. Indices are on the axes of each space group's standard setting. Each crystal was relaxed beforehand in r²SCAN+rVV10 in VASP. The learned potential PET-MAD ranked its faces and endings, and with D3 chose the arrangement, and but for magnetic metals and some other magnets set the film's thinning and inner displacements and each slab's far face, which DFT holds as they are. r²SCAN+rVV10 in our DFT code (PAW, 480 eV, dipole correction) relaxed up to 6 Å on each side of the interface, and the same atoms of each slab alone, for up to three pairs of endings. The values are those of the pair with the highest work of separation less the cost of its two cuts, which is the potential's less what the bare slabs gain in DFT. Band edges are those of the unstrained bulk crystals in HSE06, plus any spin–orbit shift from r²SCAN in VASP, lined up by the atoms' potentials in each slab's middle, and followed to the interface along any field there.", "check_against_measurements": {"summary": "The barriers were compared with published measurements on 249 pairs, whatever face was measured and with a pair's two barriers related by its measured gap, and were 0.45 eV off for electrons and 0.53 for holes (root mean square), with the largest misses on wide gaps. Their differences between two substrates under one metal beat predicting none, though for electrons only narrowly without the gaps of over 5 eV, but those between two metals on one substrate didn't: they were 0.44 eV off against 0.38, though 70% of those measured at 0.2 eV or more had the right sign. The works were compared with those of 62 pairs, mostly from liquid drops on ceramics or glass and then raised by 28% (the median by which the solid metals' calculated surface energies exceed their liquids' measured surface tensions), and were 0.76 J/m² too high on average, most of all on nitrides, SiC and diamond, and their differences were worse than predicting none (1.04 against 0.54 J/m²). The dipole is unchecked. Where two metals' barriers were calculated to differ by 0.65 eV or more, the measured difference was typically a third of that, so a ranking of metals is the calculation's, and may not hold in real contacts. The 25 electron barriers that were calculated at 0.6 eV or less, with 1.5 eV or more for holes, were 0.5 eV too low on average. About a fifth of the library was added after this comparison: most of its magnets, ordered alloys and semimetals, every crystal of over 24 atoms, and those with Pr, Nd or a noble gas. Eleven electron barriers with those metals, seven of them Cr's, were then 0.77 eV off, or 0.43 without Cr on BN, which was 2.2 eV too low. Three more were stopped unfinished.", "properties": {"electron barrier": {"bar": "missed, with an error in a change of substrate of 0.63 eV, against a bar of 0.40 and 1.31 for predicting no change", "least_change_taken_as_resolved": "0.65 eV"}, "hole barrier": {"bar": "missed, with an error in a change of substrate of 0.80 eV, against a bar of 0.40 and 1.71 for predicting no change", "least_change_taken_as_resolved": "0.8 eV"}}, "failed": {"a barrier's change between two metals on one substrate": "an error of 0.44 eV, against a bar of 0.40 and 0.38 for predicting no change", "work of separation": "an error in a change of 1.04 J/m², against a bar of 0.45 and 0.54 for predicting no change"}}, "known_limit": "Against measurements of liquid metals on crystals with a gap, this method's works of separation did worse than predicting no change. They are those of ideal, clean faces, and can be many times the measured ones, above all on diamond, SiC and nitrides. Our DFT code often warns that a k-mesh, which is shifted off Γ, lacks the crystal's symmetry. For 107 bulk crystals with that warning, the HSE06 gaps were within 0.1 eV of VASP's. Its effect on the slabs is untested.", "warnings": ["This is the B form of Ta₂O₅, which is made under pressure, and not the form of usual films.", "Nothing tests how far the two crystals would react in time, or whether this interface could be grown. Other faces, endings or oxygen contents can give very different values."], "substrate": {"formula": "Ta2O5", "space_group": "C2/c", "lattice_lengths_A": [12.798, 4.838, 5.511], "face": "(100)", "cells_in_the_ending": 1, "outer_planes_before_relaxing": "O₂, Ta₂ at 0.8 Å, O₂ at 1.2 Å, O₂ at 2.5 Å", "on_the_relaxed_bare_face": "each element's outermost atom lies at a depth of 0.0 Å for O and 0.8 Å for Ta", "hse06_gap_eV": 4.69, "r2scan_rvv10_gap_without_spin_orbit_coupling_eV": 3.68, "spin_orbit_coupling_included": true, "bare_ionisation_energy_eV": 8.91, "bare_electron_affinity_eV": 4.23}, "film": {"formula": "W5Si3", "space_group": "I4/mcm", "lattice_lengths_A": [9.595, 9.595, 4.925], "face": "(101)", "cells_in_the_ending": 1, "outer_planes_before_relaxing": "W, WSi at 0.5 Å, W₂Si at 0.8 Å, Si at 1.1 Å", "on_the_relaxed_bare_face": "each element's outermost atom lies at a depth of 0.0 Å for W and 0.0 Å for Si", "note": "The lattice lengths are the unstrained crystal's, and the bare levels the strained film's.", "bare_work_function_eV": 4.74}, "fit": "1 cell of W₅Si₃(101) on 2 of Ta₂O₅(100), with [1-1-1] along [011], in 53.3 Å² and 132 atoms; the film is strained by +2.2% and +0.8% in the plane and −1.0% along its normal", "values": {"electron_barrier_eV": 0.78, "hole_barrier_eV": 3.9, "work_of_separation_J_per_m2": 1.85, "shortest_distance_across_A": 1.76, "interface_dipole_eV": -0.27}, "standard_errors": {}, "definitions": {"electron_barrier_eV": "The substrate's conduction edge less the Fermi level.", "hole_barrier_eV": "The Fermi level less the substrate's valence edge.", "work_of_separation_J_per_m2": "The energy to part the interface into two relaxed slabs, with the film still strained.", "shortest_distance_across_A": "The shortest distance between an atom of the substrate and one of the film.", "interface_dipole_eV": "How far joining raises the film's levels against the substrate's, from where a common vacuum level puts them."}, "search": ["the learned potential PET-MAD, with D3's dispersion, relaxed 48 placings of 3 pairs of endings, and has a work of separation of 1.79 J/m² for this one", "Ta₂O₅ ends, before relaxing and in one cell of its face, in O₂, Ta₂ at 0.8 Å, O₂ at 1.2 Å, O₂ at 2.5 Å", "W₅Si₃ ends, before relaxing and in one cell of its face, in W, WSi at 0.5 Å, W₂Si at 0.8 Å, Si at 1.1 Å"], "other_endings": ["in the same DFT with W₅Si₃ ending in W, W at 0.7 Å, WSi at 1.2 Å, W₂Si at 1.5 Å, which ranks 0.29 J/m² behind: electron barrier 0.96 eV, hole barrier 3.73 eV, dipole −0.73 eV and work of separation 1.79 J/m², with a bare work function of 4.46 eV for W₅Si₃ and W–O nearest across (its joined cell's furthest atom, of O, moved 0.85 Å)", "in the same DFT with W₅Si₃ ending in WSi, W₂Si at 0.4 Å, Si at 0.7 Å, W at 1.1 Å, which ranks 0.37 J/m² behind: electron barrier 0.55 eV, hole barrier 4.14 eV, dipole −0.14 eV and work of separation 1.69 J/m², with a bare work function of 4.63 eV for W₅Si₃ and Si–O nearest across (its joined cell's furthest atom, of Ta, moved 0.47 Å)"], "bonding": "shortest distance across 1.76 Å (Si–O, the film's atom first); contacts within 1.17 times their covalent radii and 0.7 Å of both atoms' shortest: Si–O 1.9 per nm² at 1.76 Å, W–O 7.5 per nm² at 2.04–2.26 Å, Si–Ta 1.9 per nm² at 2.97 Å, W–Ta 1.9 per nm² at 3.03 Å", "structure": {"cell_A": [[4.838, 5.511, 0.0], [-4.838, 5.511, 0.0], [0.0, 0.0, 44.8]], "symbols": "O O Ta Ta O O O O O O Ta Ta O O O O Ta Ta O O O O O O Ta Ta O O O O Ta Ta O O O O O O Ta Ta O O O O Ta Ta O O O O O O Ta Ta O O O O Ta Ta O O O O O O Ta Ta O O O O Ta Ta O O O O O O Ta Ta O O W Si W W Si W Si W W Si W W Si W Si W W Si W W Si W Si W W Si W W Si W Si W W Si W W Si W Si W W Si W W Si W Si W", "substrate_atoms": 84, "positions_from_the_learned_potential_A": [[0.14, 5.14, 7.07], [-0.15, 7.9, 7.07], [1.07, 3.65, 7.88], [-1.08, 6.4, 7.88], [-2.57, 7.63, 7.88], [2.56, 4.88, 7.88], [-0.5, 6.5, 9.67], [0.49, 3.74, 9.68], [-2.14, 8.37, 11.01], [-2.7, 5.62, 11.01], [-1.19, 6.85, 11.41], [1.2, 4.09, 11.41], [-0.35, 10.56, 12.22], [0.35, 2.29, 12.22], [-2.07, 6.73, 13.32], [2.07, 3.98, 13.32], [3.61, 4.94, 14.14], [1.23, 2.19, 14.14], [-0.27, 8.93, 14.53], [0.27, 0.66, 14.53], [1.96, 2.55, 15.87], [2.88, 5.3, 15.87], [0.27, 4.44, 17.22], [-0.27, 7.19, 17.22], [1.23, 2.91, 17.6], [-1.23, 5.66, 17.6], [-2.77, 6.63, 18.42], [2.77, 3.88, 18.42], [0.33, 2.78, 19.53], [-0.37, 5.54, 19.51], [-3.57, 6.52, 20.32], [-1.14, 9.33, 20.5], [2.13, 4.99, 20.73], [-2.13, 7.76, 20.76], [-0.65, 9.66, 22.28], [0.5, 1.43, 22.07], [-2.06, 6.03, 23.51], [2.14, 3.3, 23.73], [3.69, 4.32, 24.29], [1.21, 1.65, 23.78], [-0.24, 8.07, 24.55], [0.28, 5.39, 24.52], [0.14, 10.65, 7.07], [-0.15, 2.39, 7.07], [1.07, 9.16, 7.88], [3.75, 6.4, 7.88], [2.27, 7.63, 7.88], [-2.28, 4.88, 7.88], [-0.5, 0.99, 9.67], [0.49, 9.25, 9.68], [-2.14, 2.86, 11.01], [2.14, 5.62, 11.01], [3.64, 6.85, 11.41], [1.2, 9.61, 11.41], [-0.35, 5.05, 12.22], [0.35, 7.8, 12.22], [2.77, 6.73, 13.32], [-2.77, 3.98, 13.32], [-1.23, 4.94, 14.14], [1.23, 7.7, 14.14], [-0.27, 3.41, 14.53], [0.27, 6.17, 14.53], [1.96, 8.06, 15.87], [-1.96, 5.3, 15.87], [0.27, 9.95, 17.22], [-0.27, 1.68, 17.22], [1.23, 8.42, 17.6], [3.61, 5.66, 17.6], [2.07, 6.63, 18.42], [-2.07, 3.88, 18.42], [0.37, 8.33, 19.58], [4.51, 5.55, 19.59], [1.18, 6.48, 20.24], [-1.24, 3.68, 20.24], [-2.67, 4.98, 20.78], [2.7, 7.7, 20.78], [-0.37, 4.12, 21.95], [0.45, 6.79, 22.02], [2.74, 6.11, 24.09], [-2.68, 3.25, 23.47], [-1.12, 4.38, 23.58], [1.18, 7.18, 23.67], [-0.34, 2.77, 24.64], [-4.34, 5.39, 24.42], [3.39, 4.13, 37.73], [-0.89, 3.37, 37.56], [1.38, 8.37, 37.27], [0.96, 5.15, 37.43], [-4.05, 5.38, 37.58], [1.47, 2.35, 37.02], [-0.88, 7.18, 37.28], [3.45, 6.56, 36.6], [-1.94, 5.2, 36.04], [2.36, 4.42, 35.41], [-0.02, 9.42, 35.34], [0.7, 6.43, 35.29], [0.72, 0.87, 35.18], [-0.01, 3.45, 35.03], [-2.49, 2.97, 34.84], [-1.96, 7.64, 34.44], [3.37, 6.35, 33.81], [-0.92, 5.52, 33.45], [-3.39, 5.03, 33.16], [0.7, 7.56, 33.06], [0.71, 2.05, 33.03], [1.44, 4.6, 32.94], [-0.92, 9.61, 32.7], [-1.45, 3.31, 32.29], [-1.96, 7.49, 31.64], [2.34, 6.69, 31.23], [-0.01, 0.68, 31.01], [0.72, 8.74, 30.89], [0.71, 3.24, 30.9], [-0.03, 5.76, 30.78], [-2.49, 5.26, 30.49], [2.89, 4.45, 30.13], [-1.45, 3.12, 29.48], [-0.91, 7.83, 29.1], [1.43, 1.83, 28.91], [0.71, 9.86, 28.67], [0.72, 4.39, 28.74], [1.47, 6.88, 28.62], [3.96, 6.37, 28.45], [-1.42, 5.59, 27.96], [2.81, 4.3, 27.31], [-2.5, 3.54, 26.89], [-0.02, 2.91, 26.82], [-4.22, 5.6, 26.46], [0.57, 5.4, 26.26], [0.03, 8.01, 26.62], [-2.45, 7.4, 26.49], [2.85, 6.66, 26.11]], "relaxed_positions_A": [[0.14, 5.14, 7.07], [-0.15, 7.9, 7.07], [1.07, 3.65, 7.88], [-1.08, 6.4, 7.88], [-2.57, 7.63, 7.88], [2.56, 4.88, 7.88], [-0.5, 6.5, 9.67], [0.49, 3.74, 9.68], [-2.14, 8.37, 11.01], [-2.7, 5.62, 11.01], [-1.19, 6.85, 11.41], [1.2, 4.09, 11.41], [-0.35, 10.56, 12.22], [0.35, 2.29, 12.22], [-2.07, 6.73, 13.32], [2.07, 3.98, 13.32], [3.61, 4.94, 14.14], [1.23, 2.19, 14.14], [-0.27, 8.93, 14.53], [0.27, 0.66, 14.53], [1.96, 2.55, 15.87], [2.88, 5.3, 15.87], [0.27, 4.44, 17.22], [-0.27, 7.19, 17.22], [1.23, 2.91, 17.6], [-1.23, 5.66, 17.6], [-2.77, 6.63, 18.42], [2.77, 3.88, 18.42], [0.33, 2.8, 19.52], [-0.36, 5.55, 19.5], [-3.58, 6.56, 20.35], [-1.11, 9.36, 20.52], [2.14, 5.0, 20.72], [-2.12, 7.77, 20.75], [-0.61, 9.65, 22.24], [0.48, 1.45, 22.07], [-2.04, 6.08, 23.54], [2.2, 3.29, 23.76], [3.73, 4.37, 24.44], [1.24, 1.71, 23.78], [-0.22, 8.08, 24.57], [0.3, 5.4, 24.54], [0.14, 10.65, 7.07], [-0.15, 2.39, 7.07], [1.07, 9.16, 7.88], [3.75, 6.4, 7.88], [2.27, 7.63, 7.88], [-2.28, 4.88, 7.88], [-0.5, 0.99, 9.67], [0.49, 9.25, 9.68], [-2.14, 2.86, 11.01], [2.14, 5.62, 11.01], [3.64, 6.85, 11.41], [1.2, 9.61, 11.41], [-0.35, 5.05, 12.22], [0.35, 7.8, 12.22], [2.77, 6.73, 13.32], [-2.77, 3.98, 13.32], [-1.23, 4.94, 14.14], [1.23, 7.7, 14.14], [-0.27, 3.41, 14.53], [0.27, 6.17, 14.53], [1.96, 8.06, 15.87], [-1.96, 5.3, 15.87], [0.27, 9.95, 17.22], [-0.27, 1.68, 17.22], [1.23, 8.42, 17.6], [3.61, 5.66, 17.6], [2.07, 6.63, 18.42], [-2.07, 3.88, 18.42], [0.38, 8.33, 19.56], [4.51, 5.57, 19.56], [1.17, 6.5, 20.27], [-1.23, 3.72, 20.26], [-2.68, 4.99, 20.77], [2.7, 7.73, 20.77], [-0.37, 4.15, 21.96], [0.47, 6.78, 22.04], [2.79, 6.14, 24.07], [-2.66, 3.29, 23.47], [-1.11, 4.42, 23.61], [1.23, 7.22, 23.7], [-0.28, 2.84, 24.6], [-4.29, 5.4, 24.39], [3.34, 4.13, 37.78], [-0.94, 3.37, 37.61], [1.33, 8.37, 37.32], [0.91, 5.14, 37.48], [-4.1, 5.38, 37.62], [1.41, 2.34, 37.06], [-0.93, 7.18, 37.32], [3.39, 6.56, 36.64], [-2.0, 5.2, 36.08], [2.3, 4.42, 35.45], [-0.07, 9.41, 35.38], [0.65, 6.43, 35.34], [0.67, 0.87, 35.22], [-0.07, 3.45, 35.08], [-2.54, 2.97, 34.88], [-2.02, 7.64, 34.48], [3.32, 6.35, 33.86], [-0.97, 5.52, 33.5], [-3.45, 5.03, 33.21], [0.64, 7.56, 33.11], [0.66, 2.05, 33.07], [1.38, 4.59, 32.98], [-0.97, 9.61, 32.74], [-1.51, 3.3, 32.34], [-2.02, 7.49, 31.69], [2.28, 6.69, 31.28], [-0.1, 0.66, 31.07], [0.67, 8.72, 30.91], [0.65, 3.22, 30.92], [-0.11, 5.75, 30.81], [-2.56, 5.26, 30.55], [2.85, 4.43, 30.23], [-1.51, 3.11, 29.5], [-0.96, 7.82, 29.1], [1.39, 1.82, 28.93], [0.69, 9.89, 28.7], [0.7, 4.4, 28.74], [1.46, 6.89, 28.69], [3.93, 6.35, 28.46], [-1.4, 5.57, 27.94], [2.79, 4.27, 27.32], [-2.57, 3.5, 26.91], [-0.1, 2.93, 26.85], [-4.26, 5.6, 26.42], [0.6, 5.39, 26.27], [0.01, 7.98, 26.61], [-2.52, 7.41, 26.54], [2.86, 6.62, 26.12]], "largest_force_eV_per_A": 0.02}, "run_times": ["structure search with the learned potential PET-MAD and D3 (132 atoms): 354 s on 16 vCPUs (AMD EPYC).", "r²SCAN+rVV10 potentials and edges of a bulk crystal in our DFT code (14 atoms): 9 s on 16 vCPUs (Intel Xeon).", "HSE06 band edges of a bulk crystal in our DFT code (14 atoms): 10 s on 16 vCPUs (AMD EPYC).", "r²SCAN+rVV10 relaxation of a slab in our DFT code, 7 runs (48 to 132 atoms): 52 to 443 s each on 16 vCPUs (AMD EPYC).", "r²SCAN+rVV10 single point of a slab in our DFT code, 3 runs (132 atoms): 149 to 269 s each on 60 vCPUs (AMD EPYC, Intel Xeon).", "r²SCAN+rVV10 single point of a slab in our DFT code, 4 runs (48 to 84 atoms): 57 to 150 s each on 16 vCPUs (AMD EPYC, Intel Xeon)."]}